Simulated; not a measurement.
{"series": "Reactions with Al(C2H5)3 in the gas: exchange of ligands, by its Al–C2H5, at a precursor's acac", "what_changes": "the precursor, which may be a fragment of one or the product of its earlier exchanges, and may never have been made", "about": "These values are gathered from the members' own records, and the series may have further members that aren't given here. A pair of members is compared in the methods that have both. The methods disagree on it if two put it in opposite orders, each by more than any stated margin, and it's otherwise too close to tell if one is within that margin. Signs are counted likewise. A percentage is null where the mean size is within the margin. Agreement between methods doesn't show that they're right.", "quantities": [{"quantity": "the reaction's enthalpy at 298 K, in kJ/mol", "methods_and_checks": ["Single points in def2-TZVPD in PySCF, on ωB97X-D3(BJ) structures (or in a few cases ωB97X-V's) that the learned potential OrbMol-v2 proposed, with harmonic thermal terms. Each is one reaction of free molecules in the gas, which was listed by rule, and the pair may react faster in another way. Against measurements on small molecules, ωB97M-V missed three of our five marks. Its reaction enthalpies are off by 7 kJ/mol on average (8%) in 27 cases with no transition metal, which passed, and by 20 (24%) in 14 with one, which missed. Its 16 rates of abstraction are off threefold on average, which passed. Its 12 other rates are off twentyfold, and their changes between like cases by 106%, which missed. The worst are its only two of transition metals: Ti(NMe2)4 with NH3 is ten million times too slow, for no known reason, and Fe(CO)4 with H2, which changes spin, 20,000 times too fast. Its 20 activation energies are off by 7 kJ/mol (42%), which missed. In that order CCSD(T), which lacks that Ti case, is off by 6%, 16%, elevenfold, eightfold and 21%. Four more cases have no calculated rate. Nearly all the rates are of silanes and germanes, and none is of Mo, W, Ru, Rh or Ir, nor of an exchange between centres, a silylation, an addition to an oxo or a transfer of O."], "members": [{"member": "Co(acac)2 + Al(C2H5)3 → Co(C2H5)(acac) + Al(C2H5)2(acac) (acac is acetylacetonate, C5H7O2) (Co(acac)2 as a quartet) (Co(C2H5)(acac) as a quartet)", "ωB97M-V": -52.7, "PW6B95-D3(BJ)": -54.9, "PBE0-D3(BJ)": -53.1, "r²SCAN-D4": -61.8}, {"member": "Cu(acac)2 + Al(C2H5)3 → Cu(C2H5)(acac) + Al(C2H5)2(acac) (acac is acetylacetonate, C5H7O2)", "note": "Its own record has doubts.", "ωB97M-V": -108.4, "PW6B95-D3(BJ)": -108.5, "PBE0-D3(BJ)": -105.6, "r²SCAN-D4": -112.0}, {"member": "Ir(acac)(CO)2 + Al(C2H5)3 → Ir(C2H5)(CO)2 + Al(C2H5)2(acac) (acac is acetylacetonate, C5H7O2)", "note": "Its own record has doubts.", "ωB97M-V": -102.4, "PW6B95-D3(BJ)": -104.2, "PBE0-D3(BJ)": -99.6, "r²SCAN-D4": -99.2}, {"member": "Ir(acac)(cod) + Al(C2H5)3 → Ir(C2H5)(cod) + Al(C2H5)2(acac) (acac is acetylacetonate, C5H7O2) (cod is 1,5-cyclooctadiene, C8H12)", "ωB97M-V": -79.4, "PW6B95-D3(BJ)": -85.6, "PBE0-D3(BJ)": -81.9, "r²SCAN-D4": -83.9}, {"member": "Ni(acac)2 + Al(C2H5)3 → Ni(C2H5)(acac) + Al(C2H5)2(acac) (acac is acetylacetonate, C5H7O2) (Ni(acac)2 as a triplet)", "note": "Its own record has doubts.", "ωB97M-V": -90.8, "PW6B95-D3(BJ)": -96.9, "PBE0-D3(BJ)": -84.1, "r²SCAN-D4": -121.1}, {"member": "Pt(acac)2 + Al(C2H5)3 → Pt(C2H5)(acac) + Al(C2H5)2(acac) (acac is acetylacetonate, C5H7O2)", "note": "Its own record has doubts.", "ωB97M-V": -150.1, "PW6B95-D3(BJ)": -152.2, "PBE0-D3(BJ)": -146.6, "r²SCAN-D4": -146.4}, {"member": "Rh(acac)(cod) + Al(C2H5)3 → Rh(C2H5)(cod) + Al(C2H5)2(acac) (acac is acetylacetonate, C5H7O2) (cod is 1,5-cyclooctadiene, C8H12)", "ωB97M-V": -93.7, "PW6B95-D3(BJ)": -99.9, "PBE0-D3(BJ)": -95.9, "r²SCAN-D4": -96.8}], "agreement": {"margin": 4.0, "all methods": {"on_each_member's_sign": {"agree": 7, "disagree": 0}, "on_each_pair's_order": {"agree": 16, "disagree": 3, "too_close_to_tell": 2}}, "PW6B95-D3(BJ) against ωB97M-V": {"on_each_member's_sign": {"agree": 7, "disagree": 0}, "on_each_pair's_order": {"agree": 20, "disagree": 0, "too_close_to_tell": 1}, "mean_difference": -3.53, "mean_absolute_difference_as_percent_of_the_mean_size": 3.6, "mean_absolute_difference_in_changes_between_members_as_percent_of_their_mean_size": 8.6}, "PBE0-D3(BJ) against ωB97M-V": {"on_each_member's_sign": {"agree": 7, "disagree": 0}, "on_each_pair's_order": {"agree": 18, "disagree": 0, "too_close_to_tell": 3}, "mean_difference": 1.53, "mean_absolute_difference_as_percent_of_the_mean_size": 3.1, "mean_absolute_difference_in_changes_between_members_as_percent_of_their_mean_size": 11.7}, "r²SCAN-D4 against ωB97M-V": {"on_each_member's_sign": {"agree": 7, "disagree": 0}, "on_each_pair's_order": {"agree": 17, "disagree": 2, "too_close_to_tell": 2}, "mean_difference": -6.24, "mean_absolute_difference_as_percent_of_the_mean_size": 8.5, "mean_absolute_difference_in_changes_between_members_as_percent_of_their_mean_size": 35.4}}}, {"quantity": "the enthalpy of the fastest path's highest saddle over the free reactants at 298 K, in kJ/mol", "methods_and_checks": ["Single points in def2-TZVPD in PySCF, on ωB97X-D3(BJ) structures (or in a few cases ωB97X-V's) that the learned potential OrbMol-v2 proposed, with harmonic thermal terms. Each is one reaction of free molecules in the gas, which was listed by rule, and the pair may react faster in another way. Against measurements on small molecules, ωB97M-V missed three of our five marks. Its reaction enthalpies are off by 7 kJ/mol on average (8%) in 27 cases with no transition metal, which passed, and by 20 (24%) in 14 with one, which missed. Its 16 rates of abstraction are off threefold on average, which passed. Its 12 other rates are off twentyfold, and their changes between like cases by 106%, which missed. The worst are its only two of transition metals: Ti(NMe2)4 with NH3 is ten million times too slow, for no known reason, and Fe(CO)4 with H2, which changes spin, 20,000 times too fast. Its 20 activation energies are off by 7 kJ/mol (42%), which missed. In that order CCSD(T), which lacks that Ti case, is off by 6%, 16%, elevenfold, eightfold and 21%. Four more cases have no calculated rate. Nearly all the rates are of silanes and germanes, and none is of Mo, W, Ru, Rh or Ir, nor of an exchange between centres, a silylation, an addition to an oxo or a transfer of O."], "members": [{"member": "Cu(acac)2 + Al(C2H5)3 → Cu(C2H5)(acac) + Al(C2H5)2(acac) (acac is acetylacetonate, C5H7O2)", "note": "Its own record has doubts.", "ωB97M-V": -24.9, "PW6B95-D3(BJ)": -27.5, "PBE0-D3(BJ)": -17.3, "r²SCAN-D4": -23.7}, {"member": "Ir(acac)(CO)2 + Al(C2H5)3 → Ir(C2H5)(CO)2 + Al(C2H5)2(acac) (acac is acetylacetonate, C5H7O2)", "note": "Its own record has doubts.", "ωB97M-V": -20.0, "PW6B95-D3(BJ)": -15.1, "PBE0-D3(BJ)": -12.6, "r²SCAN-D4": -14.1}, {"member": "Pt(acac)2 + Al(C2H5)3 → Pt(C2H5)(acac) + Al(C2H5)2(acac) (acac is acetylacetonate, C5H7O2)", "note": "Its own record has doubts.", "ωB97M-V": 13.3, "PBE0-D3(BJ)": 21.8, "r²SCAN-D4": 17.1}], "agreement": {"margin": 4.0, "all methods": {"on_each_member's_sign": {"agree": 3, "disagree": 0}, "on_each_pair's_order": {"agree": 3, "disagree": 0}}, "PBE0-D3(BJ) against ωB97M-V": {"on_each_member's_sign": {"agree": 3, "disagree": 0}, "on_each_pair's_order": {"agree": 3, "disagree": 0}, "mean_difference": 7.83, "mean_absolute_difference_as_percent_of_the_mean_size": 40.4, "mean_absolute_difference_in_changes_between_members_as_percent_of_their_mean_size": 2.9}, "r²SCAN-D4 against ωB97M-V": {"on_each_member's_sign": {"agree": 3, "disagree": 0}, "on_each_pair's_order": {"agree": 3, "disagree": 0}, "mean_difference": 3.63, "mean_absolute_difference_as_percent_of_the_mean_size": 18.7, "mean_absolute_difference_in_changes_between_members_as_percent_of_their_mean_size": 12.3}, "PW6B95-D3(BJ) against ωB97M-V": {"on_each_member's_sign": {"agree": 2, "disagree": 0}, "on_each_pair's_order": {"agree": 1, "disagree": 0}, "mean_difference": 1.15, "mean_absolute_difference_as_percent_of_the_mean_size": 16.7, "mean_absolute_difference_in_changes_between_members_as_percent_of_their_mean_size": 153.1}}}]}